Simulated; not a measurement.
{"formula": "PdB2S4O16", "space_group": "P-1", "property": "orbital make-up of the electronic states", "method": {"name": "r²SCAN+rVV10, with Löwdin's projections of the states", "program": "our DFT code", "known_error": "In our tests on 61 crystals, our DFT code and VASP agreed within 0.05 eV on a centre and 1 point on a share nine times in ten, but another choice of orbitals often changes a share by 10 to 60% of itself, and typically moves a centre by 0.1 eV, or by 0.3 for an early metal's d and 0.7 for a metal's p."}, "notes": ["Our DFT code projects the states on free atoms' orbitals, made orthogonal by Löwdin's method, and our own script averages over energy, so counts and shares are approximate.", "A shell's centre is the mean energy of the middle 80% of its filled states, over all its element's atoms, and its marks are the means around their 10% and 90% points. Its count includes its share of the bonds, so a formally empty shell has one too.", "Energies are from the valence-band top, and states are counted down to −12 eV. A shell may have gaps between its marks, so its centre is a mean and needn't be a level. Weight in a distant band can pull a mark far out, and the centre too.", "The shares of the highest filled and the lowest empty state are means over any states that are degenerate with them. Those within 0.3 eV can differ, since a flatter band nearby can outweigh that state.", "The rest of the states lies in shells that aren't named, such as most elements' outer s, or in no orbital, as between the atoms. Most metals' empty p shells aren't projected on, so their neighbours' counts and shares take in part of that weight.", "The remaining notes are on the crystal's structure and ground state.", "In our tests on compounds of Rh, Ir, Pd, Pt or Au with oxygen or a halogen, the gap in r²SCAN+rVV10 was typically 30 to 50% narrower than HSE06's, which may itself be too wide."], "caution": "Some of these results are doubtful; see the notes after them.", "values": {"filled_shells": {"Pd 4d": {"electrons_per_atom": 8.5, "centre_eV": -1.38, "lower_mark_eV": -5.7, "upper_mark_eV": -0.1}, "B 2p": {"electrons_per_atom": 1.0, "centre_eV": -8.78, "lower_mark_eV": -11.5, "upper_mark_eV": -4.7}, "S 3p": {"electrons_per_atom": 1.2, "centre_eV": -7.79, "lower_mark_eV": -10.3, "upper_mark_eV": -3.9}, "O 2p": {"electrons_per_atom": 4.6, "centre_eV": -4.49, "lower_mark_eV": -8.7, "upper_mark_eV": -2.0}}, "shares_within_0.3_eV_of_the_valence_band_top_percent": {"Pd 4d": 78, "O 2p": 14, "S 3p": 1, "the rest": 8}, "shares_within_0.3_eV_of_the_conduction_band_bottom_percent": {"Pd 4d": 58, "O 2p": 28, "S 3p": 3, "the rest": 11}, "shares_of_the_highest_filled_state_percent": {"Pd 4d": 76, "O 2p": 15, "the rest": 8}, "shares_of_the_lowest_empty_state_percent": {"Pd 4d": 58, "O 2p": 28, "S 3p": 3, "the rest": 11}}, "structure": {"cell": {"a": 5.294, "b": 7.163, "c": 7.909, "alpha": 73.63, "beta": 78.81, "gamma": 92.91}, "sites": [["Pd", "1a", 0, 0, 0], ["B", "2i", 0.1022, 0.2787, 0.4781], ["S", "2i", 0.0754, 0.4266, 0.7605], ["S", "2i", 0.2669, 1.0117, 0.3128], ["O", "2i", 0.0639, 0.0832, 0.2145], ["O", "2i", 0.1158, 0.4369, 0.3119], ["O", "2i", 0.1074, 0.7366, 0.109], ["O", "2i", 0.168, 0.8069, 0.4468], ["O", "2i", 0.2147, 0.3568, 0.6038], ["O", "2i", 0.2818, 0.1398, 0.4364], ["O", "2i", 0.2648, 0.5151, 0.8257], ["O", "2i", 0.5152, 1.0035, 0.2128]], "relaxed_in": "r²SCAN+rVV10", "starting_structure": "a guess, made by putting other elements into another crystal's structure, and relaxing or resizing it with learned potentials"}, "ground_state": {"method": "r²SCAN+rVV10", "program": "our DFT code", "energy_above_hull_meV_per_atom": 6, "magnetic_order": "none"}, "notes_on_the_results": {"notes": ["What a shell has below the lowest energy that is counted, as in the 2s bands of N, O and F, is left out, so its count can be short. That limit may run through a band here, so the marks and centres of B 2p and S 3p may depend on it."]}, "run_times": {"this_property": ["Our DFT code, r²SCAN+rVV10 single point with density of states (23 atoms, 80 k-points, 704-point k-mesh for the density of states): 59 s on 16 vCPUs (AMD EPYC)."]}}